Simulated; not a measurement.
{"property": "how strain changes a point defect's energies", "host": "silicon", "formula": "Si", "defect": "As on a site of Si paired with As on a site of Si", "symbol": "As_Si–As_Si", "method": "Plane-wave PAW DFT, in a supercell of 256 sites with one k-point away from Γ, Gaussian smearing of 0.01 eV and no symmetry, at 0 K and without vibrations, dispersion or spin–orbit coupling. Each charge starts from its own lowest site, structure and spin, which a search of many sites, rebonded shapes and random moves had found in r²SCAN and HSE06, without strain and with an older build. Other low shapes or spins were tried again here, and any that came lower was taken. HSE06 relaxed the atoms to 0.005 eV/Å without strain, and to 0.01 at each strain of the series. DD-r²SCAN, r²SCAN and HSEsol each moved the atoms again, without strain. Each method has its own lattice and elastic constants, and its cutoff's middle is 390 eV in HSE06, 450 eV in DD-r²SCAN, 450 eV in r²SCAN and 570 eV in HSEsol. DD-r²SCAN is a dielectric-dependent global hybrid on r²SCAN, whose 8.5% of exact exchange is the inverse of r²SCAN's optical permittivity. G₀W₀ gives only the slope of the host's gap, on r²SCAN's orbitals and lattice and among 6×6×6 k-points, and warned that its gap or screening isn't converged. Each relaxed cell was searched for lower electronic states, with an open shell's net spin held. A strained one starts from the unstrained structure and magnetic order, so another form may come lower under strain. Dipoles come from the stress less the perfect supercell's, averaged over the defect's own symmetry. Charged formation energies have Kumagai and Oba's correction, with r²SCAN's static permittivity and its slope in the strain. Their dipoles take the band edge's own slope, in place of the program's estimated offset.", "known_error": "Against measurements, and as a share of their mean size, HSE06 missed the volumes of 12 dopants in Si, Ge, GaAs and diamond by 20% on average, the pressure shifts of 16 levels in Si, Ge, GaAs and InP by 19%, and the traceless dipoles of 6 defects in Si and diamond by 26%, with every clear sign right. Most of those levels' shifts are largely the band's own. No other host was checked, and so no oxide or nitride.", "definitions": "Strain and stress are positive in tension. The conventional cell's a lies along x and its b in the plane of x and y, and tensors are listed as xx, yy, zz, yz, xz and xy. The elastic dipole is minus the formation energy's slope in the strain, with the atoms' chemical potentials fixed. The relaxation volume is that energy's slope in the pressure, where 1 Å³ is 6.24 meV/GPa. It's the crystal's change of volume at a fixed number of sites. An atom's listed neighbours are only its nearest, and may leave out bonds that are over about a tenth longer. A charged defect's values depend on where its electrons go, and have the Fermi level tied to the valence band's top unless they name the conduction band. Where a strain splits either edge, dipoles and slopes take its mean, while the series takes the highest valence state and the lowest conduction one. Under biaxial strain the crystal is a film on the named plane with a free face, and under uniaxial stress a bar along the named direction with free sides, both by linear elasticity. Slopes are for the printed orientation under each equivalent plane or direction. The series takes at each sign the one that lowers the energy most, as if the defect could turn. Each charge is oriented and turned by itself, so the difference of two charges' printed slopes needn't be a level's.", "notes": ["At the charge +2: In the search this pair lay above its separated parts at every Fermi level, so it isn't bound, and would last only while they can't move.", "At the charge +1: In the search this pair lay above its separated parts at every Fermi level, so it isn't bound, and would last only while they can't move.", "r²SCAN has no value for the charge 0, since an atom moved 0.83 Å from HSE06's structure."], "host_crystal": {"space_group": "Fd-3m", "a_b_c_Å": {"HSE06": [5.439, 5.439, 5.439], "DD-r²SCAN": [5.438, 5.438, 5.438], "r²SCAN": [5.444, 5.444, 5.444], "HSEsol": [5.415, 5.415, 5.415]}, "volume_per_atom_Å3": {"HSE06": 20.11, "DD-r²SCAN": 20.1, "r²SCAN": 20.17, "HSEsol": 19.85}, "bulk_modulus_GPa": {"HSE06": 98, "DD-r²SCAN": 99, "r²SCAN": 97, "HSEsol": 101}, "elastic_constants_in_HSE06_GPa": {"C11": 169, "C12": 63, "C44": 81}, "band_gap_eV": {"HSE06": 1.14, "DD-r²SCAN": 1.13, "r²SCAN": 0.77, "HSEsol": 1.04}, "gap_under_pressure_meV_per_GPa": {"HSE06": -17.8, "DD-r²SCAN": -17.0, "r²SCAN": -17.7, "HSEsol": -17.0, "G₀W₀": -15.4}, "dipole_to_add_per_unit_charge_for_the_conduction_band_in_HSE06_eV": [-1.7, -1.7, -1.7, 0.0, 0.0, 0.0]}, "states": [{"charge": 2, "net_spin_μB": 0, "structure_in_HSE06": {"point_group_within_0.04_Å": "-3m", "in_words": "One As has 3 Si at 2.43 Å and 1 As at 2.48 Å, and lies on a site of Si, which in the perfect crystal has 4 neighbours at a mean 2.35 Å. A second has the same distances.", "nearest_atoms_Å": ["As 0.72 0.72 0.72", "As -0.72 -0.72 -0.72", "Si -2.09 -2.09 0.74", "Si 2.09 2.09 -0.74", "Si -2.09 0.74 -2.09", "Si 2.09 -0.74 2.09", "Si -0.74 2.09 2.09", "Si 0.74 -2.09 -2.09"]}, "Bader_charges_and_volumes_in_HSE06": "As -0.89 e and 26.8 Å³; As -0.89 e and 26.8 Å³", "elastic_dipole_eV": {"HSE06": [3.4, 3.4, 3.4, 0.0, 0.0, 0.0], "DD-r²SCAN": [3.4, 3.4, 3.4, 0.1, 0.1, 0.1], "r²SCAN": [3.6, 3.6, 3.6, 0.1, 0.1, 0.1], "HSEsol": [3.2, 3.2, 3.2, 0.1, 0.1, 0.1]}, "relaxation_volume_Å3": {"HSE06": 5.6, "DD-r²SCAN": 5.6, "r²SCAN": 6.0, "HSEsol": 5.1}, "relaxation_volume_with_the_Fermi_level_at_the_conduction_band_Å3": {"HSE06": -0.1, "DD-r²SCAN": 0.1, "r²SCAN": 0.3, "HSEsol": -0.3}, "slopes_of_the_formation_energy": {"meV_per_%_of_biaxial_strain": {"(0 0 1), (0 1 0), (1 0 0)": {"HSE06": -43, "DD-r²SCAN": -43, "r²SCAN": -46, "HSEsol": -40}}, "meV_per_%_of_strain_under_uniaxial_stress": {"[1 1 0], [1 -1 0], [1 0 -1], [0 1 1], [1 0 1], [0 1 -1]": {"HSE06": -20, "DD-r²SCAN": -20, "r²SCAN": -21, "HSEsol": -18}}}}, {"charge": 1, "net_spin_μB": 1, "structure_in_HSE06": {"point_group_within_0.04_Å": "-3m", "in_words": "One As has 3 Si at 2.39 Å and 1 As at 2.69 Å, and lies 0.17 Å from a site of Si, which in the perfect crystal has 4 neighbours at a mean 2.35 Å. A second has the same distances. The largest moments, in μB, are 0.21 on As and 0.21 on As.", "nearest_atoms_Å": ["As 0.78 0.78 0.78", "As -0.78 -0.78 -0.78", "Si -2.11 -2.11 0.68", "Si 2.11 2.11 -0.69", "Si -2.11 0.68 -2.11", "Si 2.11 -0.69 2.11", "Si -0.69 2.11 2.11", "Si 0.68 -2.11 -2.11"]}, "Bader_charges_and_volumes_in_HSE06": "As -1.05 e and 27.8 Å³; As -1.04 e and 27.8 Å³", "elastic_dipole_eV": {"HSE06": [3.8, 3.8, 3.8, 2.9, 2.9, 2.9], "DD-r²SCAN": [3.9, 3.9, 3.9, 3.0, 3.0, 3.0], "r²SCAN": [3.8, 3.8, 3.8, 3.0, 3.0, 3.0], "HSEsol": [3.4, 3.4, 3.4, 2.9, 2.9, 2.9]}, "relaxation_volume_Å3": {"HSE06": 6.2, "DD-r²SCAN": 6.2, "r²SCAN": 6.3, "HSEsol": 5.5}, "relaxation_volume_with_the_Fermi_level_at_the_conduction_band_Å3": {"HSE06": 3.4, "DD-r²SCAN": 3.5, "r²SCAN": 3.5, "HSEsol": 2.7}, "slopes_of_the_formation_energy": {"meV_per_%_of_biaxial_strain": {"(0 0 1), (0 1 0), (1 0 0)": {"HSE06": -48, "DD-r²SCAN": -49, "r²SCAN": -48, "HSEsol": -42}}, "meV_per_%_of_strain_under_uniaxial_stress": {"[1 1 0], [0 1 1], [1 0 1]": {"HSE06": -54, "DD-r²SCAN": -55, "r²SCAN": -54, "HSEsol": -51}, "[1 -1 0], [1 0 -1], [0 1 -1]": {"HSE06": 9, "DD-r²SCAN": 10, "r²SCAN": 9, "HSEsol": 11}}}}, {"charge": 0, "net_spin_μB": 0, "structure_in_HSE06": {"point_group_within_0.04_Å": "3m", "in_words": "One As lies between the sites, with 3 Si at 2.35 Å. One As has 3 Si at 2.39 Å, and lies on a site of Si, which in the perfect crystal has 4 neighbours at a mean 2.35 Å. A site of Si, which in the perfect crystal has 4 neighbours at a mean 2.35 Å, is empty, with 1 As at 2.25 Å and 3 Si at 2.48 Å from its middle.", "nearest_atoms_Å": ["As -0.84 -0.84 0.84", "As 1.07 1.07 -1.07", "Si -1.67 1.19 1.67", "Si -1.67 -1.67 -1.19", "Si 1.19 -1.67 1.67", "Si -0.17 2.52 -2.52", "Si 2.52 2.52 0.17", "Si 2.52 -0.17 -2.52"]}, "Bader_charges_and_volumes_in_HSE06": "As -1.19 e and 26.8 Å³; As -0.97 e and 29.4 Å³", "elastic_dipole_eV": {"HSE06": [3.4, 3.4, 3.4, -2.9, -2.9, 2.9], "DD-r²SCAN": [3.5, 3.5, 3.5, -3.1, -3.1, 3.1], "HSEsol": [2.9, 2.9, 2.9, -2.8, -2.8, 2.8]}, "relaxation_volume_Å3": {"HSE06": 5.5, "DD-r²SCAN": 5.6, "HSEsol": 4.7}, "slopes_of_the_formation_energy": {"meV_per_%_of_biaxial_strain": {"(0 0 1), (0 1 0), (1 0 0)": {"HSE06": -42, "DD-r²SCAN": -44, "HSEsol": -36}}, "meV_per_%_of_strain_under_uniaxial_stress": {"[1 1 0], [1 0 -1], [0 1 -1]": {"HSE06": -50, "DD-r²SCAN": -54, "HSEsol": -47}, "[1 -1 0], [0 1 1], [1 0 1]": {"HSE06": 11, "DD-r²SCAN": 12, "HSEsol": 14}}}}], "levels": [{"transition": "(+2/+1)", "above_the_valence_band_eV": {"HSE06": 0.54, "DD-r²SCAN": 0.44, "r²SCAN": 0.23, "HSEsol": 0.51}, "growth_of_its_distance_from_the_valence_band_meV_per_GPa": {"HSE06": 4, "DD-r²SCAN": 4, "r²SCAN": 2, "HSEsol": 2}, "growth_of_its_distance_from_the_conduction_band_meV_per_GPa": {"HSE06": -21, "DD-r²SCAN": -21, "r²SCAN": -20, "HSEsol": -19}}, {"transition": "(+1/0)", "above_the_valence_band_eV": {"HSE06": 0.84, "DD-r²SCAN": 0.84, "HSEsol": 0.79}, "growth_of_its_distance_from_the_valence_band_meV_per_GPa": {"HSE06": -4, "DD-r²SCAN": -4, "HSEsol": -5}, "growth_of_its_distance_from_the_conduction_band_meV_per_GPa": {"HSE06": -13, "DD-r²SCAN": -13, "HSEsol": -12}}], "agreement_of_the_methods": "Each of the defect's volumes and slopes has 3 to 4 methods. Of the 16 that aren't close to zero, they agree on every sign, and their range is a median 14% of the largest size. They agree on the order of the charges' volumes.", "series_in_HSE06": {"hydrostatic_pressure": {"volume_change_%": [-1.5, 0.0, 1.5], "pressure_GPa": [1.52, 0.0, -1.42], "band_gap_eV": [1.109, 1.136, 1.162], "charge_+2": {"change_in_formation_energy_meV": [53, 0, -52], "the_same_at_the_conduction_band_meV": [-1, 0, 0], "mean_distance_from_As_to_its_3_nearest_Si_Å": [2.415, 2.428, 2.44]}, "charge_+1": {"change_in_formation_energy_meV": [58, 0, -58], "the_same_at_the_conduction_band_meV": [31, 0, -32], "mean_distance_from_As_to_its_3_nearest_Si_Å": [2.375, 2.386, 2.397]}, "charge_0": {"change_in_formation_energy_meV": [49, 0, -52], "mean_distance_from_As_to_its_3_nearest_Si_Å": [2.358, 2.368, 2.377]}, "(+2/+1)_above_the_valence_band_eV": [0.545, 0.541, 0.534], "(+1/0)_above_the_valence_band_eV": [0.832, 0.841, 0.847]}, "biaxial_strain_on_(0 0 1)_unless_another_is_named": {"strain_%": [-2.0, -1.0, 0.0, 1.0, 2.0], "stress_GPa": [-3.92, -1.9, 0.0, 1.8, 3.49], "volume_change_per_unit_strain": 1.26, "band_gap_eV": [0.89, 1.015, 1.136, 0.965, 0.799], "rise_of_the_valence_top_beyond_its_mean_slope_meV": [97, 46, 0, 86, 169], "what_spin–orbit_coupling_would_add_to_that_rise_meV": [0, 0, 0, -14, -16], "charge_+2": {"change_in_formation_energy_meV": [274, 134, 0, 126, 244], "the_same_at_the_conduction_band_meV": [-218, -108, 0, -216, -430], "mean_distance_from_As_to_its_3_nearest_Si_Å": [2.406, 2.417, 2.428, 2.439, 2.45]}, "charge_+1": {"change_in_formation_energy_meV": [164, 87, 0, 30, 45], "the_same_at_the_conduction_band_meV": [-82, -34, 0, -141, -292], "mean_distance_from_As_to_its_3_nearest_Si_Å": [2.37, 2.378, 2.386, 2.396, 2.407]}, "charge_0": {"change_in_formation_energy_meV": [57, 36, 0, -49, -111], "mean_distance_from_As_to_its_3_nearest_Si_Å": [2.352, 2.36, 2.368, 2.376, 2.384]}, "(+2/+1)_above_the_valence_band_eV": [0.431, 0.494, 0.541, 0.445, 0.342], "(+1/0)_above_the_valence_band_eV": [0.733, 0.789, 0.841, 0.761, 0.685]}, "uniaxial_stress_along_[1 1 0]_unless_another_is_named": {"strain_%": [-1.0, 0.0, 1.0], "stress_GPa": [-1.76, 0.0, 1.7], "volume_change_per_unit_strain": 0.59, "band_gap_eV": [1.027, 1.136, 1.048], "rise_of_the_valence_top_beyond_its_mean_slope_meV": [74, 0, 40], "what_spin–orbit_coupling_would_add_to_that_rise_meV": [-13, 0, -5], "charge_+2": {"direction": ["[1 -1 0]", null, "[1 1 0]"], "change_in_formation_energy_meV": [167, 0, 57], "the_same_at_the_conduction_band_meV": [-51, 0, -119], "mean_distance_from_As_to_its_3_nearest_Si_Å": [2.42, 2.428, 2.431]}, "charge_+1": {"direction": ["[1 -1 0]", null, "[1 1 0]"], "change_in_formation_energy_meV": [64, 0, -21], "the_same_at_the_conduction_band_meV": [-45, 0, -109], "mean_distance_from_As_to_its_3_nearest_Si_Å": [2.38, 2.386, 2.389]}, "charge_0": {"direction": ["[1 -1 0]", null, "[1 1 0]"], "change_in_formation_energy_meV": [-14, 0, -55], "mean_distance_from_As_to_its_3_nearest_Si_Å": [2.361, 2.368, 2.369]}, "(+2/+1)_above_the_valence_band_eV": [0.438, 0.541, 0.462], "(+1/0)_above_the_valence_band_eV": [0.763, 0.841, 0.807]}}, "run_times": ["HSE06 relaxation and search for lower states of the perfect supercell, in the DFT code (256 atoms): 30 s on one H200.", "HSE06 relaxation and search for lower states, in the DFT code, 3 runs (256 atoms): 38 to 49 s each on one H200.", "HSE06 relaxations and searches for lower states under strain of the perfect supercell, in the DFT code, 2 runs (256 atoms): 59 to 105 s each on one H100.", "HSE06 relaxations and searches for lower states under strain of the perfect supercell, in the DFT code, 2 runs (256 atoms): 61 to 65 s each on one H200.", "HSE06 relaxations and searches for lower states under strain, in the DFT code, 3 runs (256 atoms): 245 to 269 s each on one H200.", "r²SCAN relaxation and search for lower states of the perfect supercell, in the DFT code (256 atoms): 158 s on 16 vCPUs (AMD EPYC).", "r²SCAN relaxation, in the DFT code, 2 runs (256 atoms): 260 to 412 s each on 8 vCPUs (AMD EPYC).", "DD-r²SCAN relaxation and search for lower states of the perfect supercell, in the DFT code (256 atoms): 47 s on one H200.", "DD-r²SCAN relaxation and search for lower states, in the DFT code, 3 runs (256 atoms): 55 to 63 s each on one H200.", "r²SCAN relaxation and search for lower states, in the DFT code, 3 runs (256 atoms): 160 to 386 s each on 16 vCPUs (AMD EPYC).", "HSEsol relaxation and search for lower states of the perfect supercell, in the DFT code (256 atoms): 53 s on one H200.", "HSEsol relaxation and search for lower states, in the DFT code, 3 runs (256 atoms): 66 to 85 s each on one H200."]}